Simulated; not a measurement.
{"step": "SiH3Br* → SiH3* + Br*", "face": "ScSi(010)", "method": "r²SCAN+rVV10 single points in two plane-wave PAW programs, our DFT code and VASP 6.6.1 (at 600 eV, mostly on its GW or hard potentials, with real-space projectors and from a rough start in RPBE), on a saddle and the minima on its two sides, as rev-vdW-DF2 made them from a learned potential's path. They share the slab of 64 atoms, the k-mesh and the smearing. Both values are without spin, so that they can be compared. rev-vdW-DF2 found no moment at the saddle, though r²SCAN may have a lower, magnetic state. The minima needn't be the lowest states of the reactants and products, and a star marks what is adsorbed. This tests the programs, and says nothing of the functional's own error.", "bonded": {"before": "Si to 2 Sc and 1 Si; H to 1 Sc (×2); Br to 1 Sc", "top": "Si to 2 Sc and 1 Si; H to 1 Sc (×2); Br to 1 Sc", "after": "Si to 2 Sc and 1 Si; H to 1 Sc (×2); Br to 2 Sc"}, "top_above_the_minimum_before_it_eV": {"our DFT code": 0.016, "VASP": 0.016, "difference": "0.000 eV, of values near zero"}, "top_above_the_minimum_after_it_eV": {"our DFT code": 0.534, "VASP": 0.544, "difference": "0.010 eV, 1.9% of their mean size"}, "run_times": ["r²SCAN+rVV10 single point on a slab in our DFT code, with a search for lower electronic states, 3 runs (69 atoms): 118 to 393 s each on 16 vCPUs (Intel Xeon)."]}